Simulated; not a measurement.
{"formula": "Mn4Co11Ga5", "space_group": "R-3m", "property": "magnetic ground state among collinear orders", "method": {"name": "r²SCAN", "program": "dft", "known_error": "On metals of V to Ni other than oxides and halides in our tests, it told rightly whether a magnet has a net moment or is an antiferromagnet in 82 of 96, made strong magnets' net moments 14% too large on average, and gave moments to 13 of 22 that have no magnetic order. Its competing phases and elements may have used any of our builds. Put on one zero, their energies agreed within 0.13 meV per atom in nine of ten, but about one magnetic run in fifty ended in another state."}, "notes": ["The moments are spins alone, and a site's is that within a sphere whose radius is about 0.4 of its atom's shortest bond.", "A label such as Mn1 counts that element's sites, in the structure's order.", "Plain r²SCAN's moments in the antiferromagnetic metals that we tested were about right where the measured ones are large, but 1 to 2 μB too high where those are about 2 μB or less. Plain r²SCAN also gives moments, small or large, to many metals that have no magnetic order."], "caution": "Some of these results are doubtful; see the notes after them.", "structure": {"cell": {"a": 4.027, "c": 49.417}, "sites": [["Mn", "6c", 0, 0, 0.2011], ["Mn", "6c", 0, 0, 0.3999], ["Co", "3a", 0, 0, 0], ["Co", "6c", 0, 0, 0.0488], ["Co", "6c", 0, 0, 0.1508], ["Co", "6c", 0, 0, 0.25], ["Co", "6c", 0, 0, 0.3488], ["Co", "6c", 0, 0, 0.4502], ["Ga", "3b", 0, 0, 0.5], ["Ga", "6c", 0, 0, 0.0996], ["Ga", "6c", 0, 0, 0.299]], "relaxed_in": "r²SCAN", "starting_structure": "a guess, made by putting other elements into another crystal's structure, and relaxing or resizing it with learned potentials"}, "values": {"magnetic_order": "antiferromagnetic", "kind_of_order_is_decided_in_this_method": false, "net_moment_μB_per_formula_unit": 0.0, "site_moments_μB": {"Mn1": [3.1, -3.1], "Mn2": [3.14, -3.14], "Co1": [2.23, -2.23], "Co2": [1.19, -1.19], "Co3": [1.07, -1.07], "Co4": [1.02, -1.02], "Co5": [1.49, -1.49], "Co6": [1.1, -1.1], "Ga2": [0.07, -0.07], "Ga3": [0.06, -0.06]}, "list_of_orders": [{"order": "parallel spins", "energy_meV_per_magnetic_atom": 0}, {"order": "the ground state's order (spins opposed in none of the Co1–Co2 pairs at 2.41 Å, none of the Co4–Mn1 pairs at 2.46 Å and 1/4 of the Co3–Mn1 pairs at 2.46 Å)", "energy_meV_per_magnetic_atom": 4.4}, {"order": "spins opposed in none of the Co1–Co2 pairs at 2.41 Å, all of the Co4–Mn1 pairs at 2.46 Å and none of the Co3–Mn1 pairs at 2.46 Å", "energy_meV_per_magnetic_atom": 17.5}, {"order": "spins opposed in all of the Co1–Co2 pairs at 2.41 Å, none of the Co4–Mn1 pairs at 2.46 Å and none of the Co3–Mn1 pairs at 2.46 Å", "energy_meV_per_magnetic_atom": 42}]}, "ground_state": {"method": "r²SCAN", "program": "dft", "energy_above_hull_meV_per_atom": 0}, "notes_on_the_results": {"notes": ["By their coarse meshes of k-points, the list's energies can be several meV off.", "The magnetic order is undecided, since the lowest states are too close to rank with confidence. One of them has a net moment of 23.7 μB per formula unit, and the values are for another. Spins are parallel out to 2.47 Å, and opposed in 1/4 of the Co3–Mn1 pairs at 2.50 Å and in none of the Co5–Mn2 pairs at 2.52 Å.", "This is the lowest state found from 53 collinear starts. The list's distances and energies, per Mn or Co atom, are from rougher runs with fewer k-points, on the structure relaxed from parallel spins. With the two compared states relaxed and with the full k-points, this state lies 0.6 meV per Mn or Co atom below parallel spins. The list leaves out further states, from +29 up."]}}